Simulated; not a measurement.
{"formula": "Sr8Ni", "space_group": "Fm-3m", "property": "Bader charges", "method": {"name": "r²SCAN, with Bader's analysis of the density", "program": "our DFT code", "known_error": "In our tests on over 100 crystals, our DFT code's and VASP's mean charges of an element differed by 0.01 e in the median, and by about 0.3 e at most, in perchlorates, where our DFT code's match a calculation with all the electrons."}, "notes": ["Sites are numbered by element in the order of the structure's list, and are given only where an element's atoms differ by 0.05 e or more.", "A Bader charge is not an oxidation state: in a salt it's usually smaller, and in an alloy it also counts how the atoms share the space.", "Our own script averages the atoms' charges, and gives any maximum of the density on a bond between two like atoms of a non-metal or metalloid to those atoms.", "Electrons between the atoms, as in an electride, count as an atom's unless the density has a maximum there.", "The remaining notes are on the crystal's structure and ground state.", "r²SCAN can give a metal moments that are too large, or that the real one lacks, and can choose the wrong order."], "caution": "The crystal's structure or ground state is in some doubt; see the notes after the results.", "structure": {"cell": {"a": 12.17}, "sites": [["Sr", "8c", 0.25, 0.25, 0.25], ["Sr", "24e", 0.2431, 0, 0], ["Ni", "4a", 0, 0, 0]], "relaxed_in": "r²SCAN", "starting_structure": "a guess, made by putting other elements into another crystal's structure, and relaxing or resizing it with learned potentials"}, "values": {"mean_charges_e": {"Sr": 0.36, "Ni": -2.89}, "charges_of_unlike_sites_e": {"Sr1": -0.5, "Sr2": 0.65}, "mean_basin_volumes_Å3": {"Sr": 48.6, "Ni": 61.9}}, "ground_state": {"method": "r²SCAN", "program": "our DFT code", "energy_above_hull_meV_per_atom": 12, "magnetic_order": "ferromagnetic", "kind_of_order_is_decided_in_this_method": false}, "notes_on_the_results": {"notes": ["The remaining notes are on the crystal's structure and ground state.", "The magnetic order is undecided, since a rougher run with opposed spins, which are slight within the atomic spheres, ended near or below parallel spins and wasn't followed up."]}, "run_times": {"this_property": ["Our DFT code, r²SCAN single point with Bader charges, 2 runs (9 atoms, 6×6×6 k-mesh, spin-polarised): 99 s to 7.5 min each on 4 vCPUs (AMD EPYC)."]}}